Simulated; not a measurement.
{"material": "amorphous Si₄₈Y₃₁La₁₃Ti₈ oxynitride with 32% N", "family": "silicate, aluminate and oxynitride glasses", "design": {"Al": 0, "Mg": 0, "Sr": 0, "La": 13, "Y": 31, "Sc": 0, "Ta": 0, "Ti": 8, "nitrogen": 32}, "nominal_atomic_percent": {"Si": 18.94, "Y": 12.23, "La": 5.13, "Ti": 3.16, "O": 41.17, "N": 19.37}, "method": "One small cell of this glass, which a learned potential quenched from the melt. r²SCAN in the DFT code relaxed the atoms without spin, in a cell whose volume the potential had set, and HSE06 was run on the result. A gap lies between a cell's highest filled and lowest empty levels at Γ, so tail and defect states count. The formation energy is from the elements' crystals and O₂ and N₂ molecules, with no correction. The quench is many orders of magnitude faster than any real melt's, and the glass has no hydrogen or pores, so a deposited film may be denser or lighter. This composition may crystallise, unmix or lose nitrogen when it is really melted.", "check_against_measurements": "None of these values has been checked against measurements.", "atoms_in_the_cell": {"La": 4, "N": 16, "O": 33, "Si": 15, "Ti": 3, "Y": 10}, "shows_crystalline_order": false, "formation_energy_ev_per_atom": -2.678, "r2scan_gap_ev": 2.793, "hse06_gap_ev": 3.817, "relaxation": {"converged": true, "steps": 8, "energy_change_ev": -0.17, "largest_force_left_ev_per_angstrom": 0.04}, "structure_from_the_learned_potential": {"cubic_cell_side_angstrom": 10.274, "positions_angstrom": {"La": [[3.529, 5.904, 5.476], [7.557, 7.031, 1.941], [0.256, 3.287, 2.728], [3.739, 9.237, 3.123]], "N": [[4.605, 5.837, 0.78], [8.867, 3.574, 0.84], [9.226, 7.65, 8.564], [1.87, 1.856, 8.648], [9.275, 4.138, 5.073], [2.863, 9.709, 7.972], [7.64, 5.155, 8.918], [3.477, 6.811, 3.232], [1.885, 2.635, 6.057], [5.17, 1.22, 2.681], [4.408, 8.312, 5.752], [7.058, 0.088, 0.888], [5.431, 0.198, 8.818], [1.458, 9.206, 3.049], [6.623, 7.55, 9.797], [3.513, 0.65, 0.335]], "O": [[7.082, 7.549, 7.154], [1.948, 7.707, 6.428], [2.788, 0.008, 5.382], [1.453, 7.296, 9.334], [2.797, 1.946, 3.607], [6.238, 2.935, 0.653], [3.39, 3.367, 10.193], [8.236, 0.049, 8.515], [0.298, 0.226, 7.014], [5.94, 5.993, 5.152], [6.973, 4.871, 2.468], [6.863, 9.789, 5.65], [1.163, 5.717, 4.622], [9.88, 7.808, 0.987], [6.405, 8.379, 3.469], [9.401, 6.851, 5.83], [9.189, 9.442, 4.286], [2.062, 5.172, 1.745], [4.306, 2.923, 7.615], [4.113, 8.41, 10.115], [0.509, 1.215, 4.354], [0.555, 9.779, 9.536], [7.52, 2.264, 6.127], [9.116, 2.78, 8.64], [9.523, 0.646, 2.238], [5.083, 2.669, 4.93], [0.125, 4.971, 9.281], [9.389, 6.158, 3.2], [4.485, 6.145, 8.567], [4.195, 4.059, 2.936], [1.159, 2.134, 0.922], [2.273, 4.626, 7.681], [7.686, 2.535, 3.016]], "Si": [[4.955, 7.02, 9.881], [4.356, 2.495, 3.485], [3.927, 9.852, 9.322], [7.417, 3.506, 1.709], [0.098, 8.111, 9.746], [1.369, 0.25, 8.228], [0.114, 10.114, 3.389], [2.49, 1.998, 10.27], [9.779, 5.693, 4.74], [2.995, 8.946, 6.436], [2.642, 2.993, 7.501], [3.708, 5.5, 2.198], [2.032, 1.421, 4.974], [7.674, 6.841, 8.562], [8.971, 4.2, 9.48]], "Ti": [[5.458, 1.172, 0.84], [6.923, 9.551, 9.466], [6.135, 7.886, 5.41]], "Y": [[9.333, 1.209, 0.069], [8.843, 9.045, 6.556], [5.791, 1.217, 6.658], [2.299, 5.327, 9.831], [5.348, 4.178, 9.241], [0.55, 6.289, 7.423], [1.108, 7.058, 2.693], [7.019, 3.995, 4.732], [9.661, 2.441, 6.532], [7.394, 0.274, 3.33]]}}, "structure_relaxed_by_dft": {"cubic_cell_side_angstrom": 10.274, "positions_angstrom": {"La": [[3.529, 5.918, 5.373], [7.53, 7.03, 1.957], [0.323, 3.342, 2.729], [3.719, 9.246, 3.025]], "N": [[4.578, 5.795, 0.743], [8.886, 3.606, 0.872], [9.249, 7.623, 8.541], [1.835, 1.856, 8.673], [9.297, 4.184, 5.166], [2.843, 9.678, 7.987], [7.648, 5.146, 8.892], [3.441, 6.842, 3.154], [1.867, 2.586, 6.072], [5.188, 1.257, 2.678], [4.404, 8.301, 5.761], [6.986, 0.1, 0.902], [5.431, 0.175, 8.77], [1.438, 9.212, 2.977], [6.626, 7.552, 9.791], [3.523, 0.635, 0.33]], "O": [[7.097, 7.562, 7.143], [1.956, 7.682, 6.398], [2.757, 10.237, 5.362], [1.45, 7.294, 9.407], [2.838, 1.916, 3.633], [6.272, 2.965, 0.657], [3.422, 3.329, 10.216], [8.24, 0.042, 8.58], [0.301, 0.219, 7.013], [5.96, 6.028, 5.146], [6.941, 4.867, 2.485], [6.878, 9.809, 5.647], [1.188, 5.679, 4.556], [9.8, 7.833, 0.974], [6.406, 8.401, 3.472], [9.469, 6.895, 5.812], [9.204, 9.471, 4.298], [2.053, 5.123, 1.728], [4.294, 2.877, 7.63], [4.119, 8.395, 10.131], [0.521, 1.227, 4.306], [0.538, 9.78, 9.546], [7.497, 2.318, 6.204], [9.106, 2.778, 8.681], [9.474, 0.611, 2.216], [5.116, 2.694, 4.929], [0.135, 4.963, 9.293], [9.375, 6.152, 3.216], [4.504, 6.136, 8.551], [4.155, 4.086, 2.977], [1.189, 2.133, 0.963], [2.272, 4.586, 7.683], [7.71, 2.556, 3.052]], "Si": [[4.965, 7.008, 9.872], [4.37, 2.521, 3.504], [3.935, 9.839, 9.325], [7.44, 3.514, 1.743], [0.079, 8.108, 9.752], [1.354, 0.244, 8.243], [0.107, 10.122, 3.358], [2.499, 1.98, 0.009], [9.821, 5.709, 4.744], [2.98, 8.934, 6.437], [2.632, 2.967, 7.501], [3.687, 5.493, 2.168], [2.027, 1.396, 4.975], [7.679, 6.843, 8.556], [8.982, 4.211, 9.498]], "Ti": [[5.455, 1.222, 0.853], [6.888, 9.553, 9.469], [6.129, 7.899, 5.403]], "Y": [[9.317, 1.211, 0.058], [8.844, 9.03, 6.56], [5.781, 1.215, 6.653], [2.335, 5.309, 9.815], [5.372, 4.179, 9.212], [0.554, 6.275, 7.441], [1.08, 7.071, 2.629], [7.052, 4.023, 4.764], [9.649, 2.444, 6.571], [7.39, 0.274, 3.335]]}}, "run_times": ["a learned potential's quench at 7 K/ps in LAMMPS, 4 melts to a run, 4 runs (398 to 403 atoms): 3,500 to 3,698 s each on 4 vCPUs (AMD EPYC).", "a learned potential's quench of 6 small cells in LAMMPS (81 atoms): 233 s on 4 vCPUs (AMD EPYC).", "r²SCAN relaxation, 6 runs (79 to 81 atoms): 55 to 120 s each on 16 vCPUs (Intel Xeon).", "r²SCAN single point, 6 runs (79 to 81 atoms): 10 to 19 s each on 16 vCPUs (Intel Xeon).", "HSE06 single point, 6 runs (79 to 81 atoms): 22 to 34 s each on 16 vCPUs (Intel Xeon)."]}